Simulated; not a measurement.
{"formula": "FrAg2AuS2", "space_group": "C2/m", "property": "orbital make-up of the electronic states", "method": {"name": "r²SCAN+rVV10, with Löwdin's projections of the states", "program": "our DFT code", "known_error": "In our tests on 61 crystals, our DFT code and VASP agreed within 0.05 eV on a centre and 1 point on a share nine times in ten, but another choice of orbitals often changes a share by 10 to 60% of itself, and typically moves a centre by 0.1 eV, or by 0.3 for an early metal's d and 0.7 for a metal's p."}, "notes": ["Our DFT code projects the states on free atoms' orbitals, made orthogonal by Löwdin's method, and our own script averages over energy, so counts and shares are approximate.", "A shell's centre is the mean energy of the middle 80% of its filled states, over all its element's atoms, and its marks are the means around their 10% and 90% points. Its count includes its share of the bonds, so a formally empty shell has one too.", "Energies are from the valence-band top, and states are counted down to −12 eV, or −17 for S 3p. A shell may have gaps between its marks, so its centre is a mean and needn't be a level. Weight in a distant band can pull a mark far out, and the centre too.", "The shares of the highest filled and the lowest empty state are means over any states that are degenerate with them. Those within 0.3 eV can differ, since a flatter band nearby can outweigh that state.", "These states are calculated without spin–orbit coupling, which would split Au 5d.", "The remaining notes are on the crystal's structure and ground state.", "Nearly all the compounds of Fr from which the hull is built are copies of like elements' compounds, so a missing competing phase is likelier than usual.", "r²SCAN+rVV10 puts Cu's and Ag's filled d levels too high, so such a compound's gap is typically 0.6 to 1.1 eV too narrow, and can close."], "caution": "Some of these results are doubtful; see the notes after them.", "values": {"filled_shells": {"Ag 4d": {"electrons_per_atom": 9.8, "centre_eV": -3.89, "lower_mark_eV": -5.2, "upper_mark_eV": -2.5}, "Au 5d": {"electrons_per_atom": 9.6, "centre_eV": -3.56, "lower_mark_eV": -5.3, "upper_mark_eV": -1.9}, "S 3p": {"electrons_per_atom": 4.8, "centre_eV": -2.88, "lower_mark_eV": -5.8, "upper_mark_eV": -0.9}}, "shares_within_0.3_eV_of_the_valence_band_top_percent": {"S 3p": 50, "Ag 4d": 23, "Au 5d": 13, "the rest": 14}, "shares_within_0.3_eV_of_the_conduction_band_bottom_percent": {"S 3p": 8, "Ag 4d": 2, "Au 5d": 1, "the rest": 90}, "shares_of_the_highest_filled_state_percent": {"S 3p": 52, "Ag 4d": 24, "Au 5d": 12, "the rest": 12}, "shares_of_the_lowest_empty_state_percent": {"S 3p": 3, "Ag 4d": 1, "the rest": 96}}, "structure": {"cell": {"a": 10.621, "b": 5.927, "c": 5.552, "beta": 92.31}, "sites": [["Fr", "2a", 0, 0, 0], ["Ag", "4f", 0.25, 0.25, 0.5], ["Au", "2d", 0, 0.5, 0.5], ["S", "4i", 0.3349, 0, 0.211]], "relaxed_in": "r²SCAN+rVV10", "starting_structure": "a guess, made by putting other elements into another crystal's structure, with its cell estimated from like compounds, by learned potentials and a fit to DFT's volumes"}, "ground_state": {"method": "r²SCAN+rVV10", "program": "our DFT code", "energy_above_hull_meV_per_atom": 5, "magnetic_order": "none"}, "notes_on_the_results": {"notes": ["The rest of the states lies in shells that aren't named, such as most elements' outer s, or in no orbital, as between the atoms. At the conduction-band bottom it is so large that the named shells are a poor description. Most metals' empty p shells aren't projected on, so their neighbours' counts and shares take in part of that weight."]}, "run_times": {"this_property": ["Our DFT code, r²SCAN+rVV10 single point with density of states (6 atoms, 5×5×5 k-mesh, 1,210-point k-mesh for the density of states): 12 s on 16 vCPUs (AMD EPYC)."]}}